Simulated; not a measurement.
{"formula": "ScRhGa2", "space_group": "Cmcm", "property": "plasma frequency and Fermi velocity", "method": {"name": "r²SCAN", "program": "The DFT code and BoltzTraP2 26.3.1", "known_error": "In our tests on 28 metals, its plasma frequencies missed the measured ones by 13% in the median and were mostly too high, most of all in the magnets Fe and FeSn, at 1.7 and 2.6 times the measured."}, "notes": ["BoltzTraP2 interpolated the bands from 684 irreducible k-points. The sums over the Fermi surface are at 300 K, without spin–orbit coupling. The plasma frequency is Drude's, unscreened. All electrons are taken to have one mean free path λ, which isn't calculated. Correlations that make electrons heavier are left out."], "values": {"plasma_frequency_eV": 4.91, "rms_fermi_velocity_1e5_m_per_s": 5.2, "resistivity_times_mean_free_path_1e-16_ohm_m2": 11.2, "lowest_plasma_frequency_eV": 4.65, "highest_plasma_frequency_eV": 5.39, "resistivity_times_mean_free_path_along_best_axis_1e-16_ohm_m2": 9.5, "resistivity_times_mean_free_path_along_worst_axis_1e-16_ohm_m2": 12.8}, "structure": {"cell": {"a": 4.211, "b": 9.624, "c": 6.518}, "sites": [["Sc", "4c", 0, 0.0808, 0.25], ["Rh", "4c", 0, 0.7981, 0.25], ["Ga", "8f", 0, 0.3674, 0.051]], "relaxed_in": "r²SCAN", "starting_structure": "a guess, made by putting other elements into a structure that a learned potential had relaxed, and scaling its cell"}, "ground_state": {"method": "r²SCAN", "program": "dft", "energy_above_hull_meV_per_atom": 25, "magnetic_order": "none"}, "notes_on_the_results": {"notes": ["The plasma frequency is 5.39 eV along a, 4.65 along c and 4.65 along b, with a root mean square of 4.91. On their own k-mesh, these sums have 0.56 states per eV and atom at the Fermi level.", "The resistivity times λ is 9.50 × 10⁻¹⁶ Ω m² along a, 11.8 along b and 12.8 along c, with a harmonic mean of 11.2."]}, "run_times": {"this_property": ["r²SCAN single point with band energies (8 atoms, 320 k-points, bands at 108 k-points): 24 s on 4 vCPUs (Intel Xeon).", "r²SCAN single point with band energies, 4 runs (8 atoms, 320 k-points): from 11 s (bands at 684 k-points) to 22 s (bands at 264 k-points) on 16 vCPUs, summing to 65 s.", "BoltzTraP2, band interpolation and Boltzmann transport, 3 runs (8 atoms, 6 bands): from 5 s (108 irreducible k-points) to 11 s (684 irreducible k-points) on 4 vCPUs (AMD EPYC), summing to 24 s.", "Together these used 21 vCPU-minutes."]}}